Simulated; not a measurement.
{"series": "Reactions with (CH3)2NNH2 in the gas: protolysis, by its H–CH3N(CH3)NH, at a precursor's N(CH3)2", "what_changes": "the precursor, which may be a fragment of one or the product of its earlier exchanges, and may never have been made", "about": "These values are gathered from the members' own records, and the series may have further members that aren't given here. A pair of members is compared in the methods that have both. The methods disagree on it if two put it in opposite orders, each by more than any stated margin, and it's otherwise too close to tell if one is within that margin. Signs are counted likewise. A percentage is null where the mean size is within the margin. Agreement between methods doesn't show that they're right.", "quantities": [{"quantity": "the reaction's enthalpy at 298 K, in kJ/mol", "methods_and_checks": ["Single points in def2-TZVPD in PySCF, on ωB97X-D3(BJ) structures (or in a few cases ωB97X-V's) that the learned potential OrbMol-v2 proposed, with harmonic thermal terms. Each is one reaction of free molecules in the gas, which was listed by rule, and the pair may react faster in another way. Against measurements on small molecules, ωB97M-V missed three of our five marks. Its reaction enthalpies are off by 7 kJ/mol on average (8%) in 27 cases with no transition metal, which passed, and by 20 (24%) in 14 with one, which missed. Its 16 rates of abstraction are off threefold on average, which passed. Its 12 other rates are off twentyfold, and their changes between like cases by 106%, which missed. The worst are its only two of transition metals: Ti(NMe2)4 with NH3 is ten million times too slow, for no known reason, and Fe(CO)4 with H2, which changes spin, 20,000 times too fast. Its 20 activation energies are off by 7 kJ/mol (42%), which missed. In that order CCSD(T), which lacks that Ti case, is off by 6%, 16%, elevenfold, eightfold and 21%. Four more cases have no calculated rate. Nearly all the rates are of silanes and germanes, and none is of Mo, W, Ru, Rh or Ir, nor of an exchange between centres, a silylation, an addition to an oxo or a transfer of O."], "members": [{"member": "Hf(N(CH3)2)4 + (CH3)2NNH2 → Hf(CH3N(CH3)NH)(N(CH3)2)3 + HN(CH3)2", "note": "Its own record has doubts.", "ωB97M-V": -40.5, "PW6B95-D3(BJ)": -38.7, "PBE0-D3(BJ)": -33.0, "r²SCAN-D4": -35.2}, {"member": "Mo((CH3)3CN)2(N(CH3)2)2 + (CH3)2NNH2 → Mo(CH3N(CH3)NH)((CH3)3CN)2(N(CH3)2) + HN(CH3)2", "ωB97M-V": -11.7, "PW6B95-D3(BJ)": -11.7, "PBE0-D3(BJ)": -7.3, "r²SCAN-D4": -9.1}, {"member": "Mo(N(CH3)2)4 + (CH3)2NNH2 → Mo(CH3N(CH3)NH)(N(CH3)2)3 + HN(CH3)2", "note": "Its own record has doubts.", "ωB97M-V": -7.7, "PW6B95-D3(BJ)": -6.4, "PBE0-D3(BJ)": 1.6, "r²SCAN-D4": -0.6}, {"member": "Nb((CH3)3CN)(N(CH3)2)3 + (CH3)2NNH2 → Nb(CH3N(CH3)NH)((CH3)3CN)(N(CH3)2)2 + HN(CH3)2", "ωB97M-V": -36.8, "PW6B95-D3(BJ)": -36.0, "PBE0-D3(BJ)": -31.2, "r²SCAN-D4": -32.1}, {"member": "SiH3N(CH3)2 + (CH3)2NNH2 → SiH3NHN(CH3)2 + HN(CH3)2", "ωB97M-V": -1.6, "PW6B95-D3(BJ)": -1.4, "PBE0-D3(BJ)": -1.2, "r²SCAN-D4": -1.7}, {"member": "Ta((CH3)3CN)(N(CH3)2)3 + (CH3)2NNH2 → Ta(CH3N(CH3)NH)((CH3)3CN)(N(CH3)2)2 + HN(CH3)2", "ωB97M-V": -37.6, "PW6B95-D3(BJ)": -36.6, "PBE0-D3(BJ)": -31.6, "r²SCAN-D4": -33.1}, {"member": "Ti(N(CH3)2)4 + (CH3)2NNH2 → Ti(CH3N(CH3)NH)(N(CH3)2)3 + HN(CH3)2", "ωB97M-V": -24.8, "PW6B95-D3(BJ)": -24.9, "PBE0-D3(BJ)": -20.1, "r²SCAN-D4": -20.9}], "agreement": {"margin": 4.0, "all methods": {"on_each_member's_sign": {"agree": 5, "disagree": 0, "too_close_to_tell": 2}, "on_each_pair's_order": {"agree": 16, "disagree": 0, "too_close_to_tell": 5}}, "PW6B95-D3(BJ) against ωB97M-V": {"on_each_member's_sign": {"agree": 6, "disagree": 0, "too_close_to_tell": 1}, "on_each_pair's_order": {"agree": 17, "disagree": 0, "too_close_to_tell": 4}, "mean_difference": 0.714, "mean_absolute_difference_as_percent_of_the_mean_size": 3.2, "mean_absolute_difference_in_changes_between_members_as_percent_of_their_mean_size": 4.5}, "PBE0-D3(BJ) against ωB97M-V": {"on_each_member's_sign": {"agree": 5, "disagree": 0, "too_close_to_tell": 2}, "on_each_pair's_order": {"agree": 16, "disagree": 0, "too_close_to_tell": 5}, "mean_difference": 5.41, "mean_absolute_difference_as_percent_of_the_mean_size": 23.6, "mean_absolute_difference_in_changes_between_members_as_percent_of_their_mean_size": 17.0}, "r²SCAN-D4 against ωB97M-V": {"on_each_member's_sign": {"agree": 5, "disagree": 0, "too_close_to_tell": 2}, "on_each_pair's_order": {"agree": 16, "disagree": 0, "too_close_to_tell": 5}, "mean_difference": 4.0, "mean_absolute_difference_as_percent_of_the_mean_size": 17.5, "mean_absolute_difference_in_changes_between_members_as_percent_of_their_mean_size": 13.8}}}, {"quantity": "the enthalpy of the fastest path's highest saddle over the free reactants at 298 K, in kJ/mol", "methods_and_checks": ["Single points in def2-TZVPD in PySCF, on ωB97X-D3(BJ) structures (or in a few cases ωB97X-V's) that the learned potential OrbMol-v2 proposed, with harmonic thermal terms. Each is one reaction of free molecules in the gas, which was listed by rule, and the pair may react faster in another way. Against measurements on small molecules, ωB97M-V missed three of our five marks. Its reaction enthalpies are off by 7 kJ/mol on average (8%) in 27 cases with no transition metal, which passed, and by 20 (24%) in 14 with one, which missed. Its 16 rates of abstraction are off threefold on average, which passed. Its 12 other rates are off twentyfold, and their changes between like cases by 106%, which missed. The worst are its only two of transition metals: Ti(NMe2)4 with NH3 is ten million times too slow, for no known reason, and Fe(CO)4 with H2, which changes spin, 20,000 times too fast. Its 20 activation energies are off by 7 kJ/mol (42%), which missed. In that order CCSD(T), which lacks that Ti case, is off by 6%, 16%, elevenfold, eightfold and 21%. Four more cases have no calculated rate. Nearly all the rates are of silanes and germanes, and none is of Mo, W, Ru, Rh or Ir, nor of an exchange between centres, a silylation, an addition to an oxo or a transfer of O."], "members": [{"member": "Hf(N(CH3)2)4 + (CH3)2NNH2 → Hf(CH3N(CH3)NH)(N(CH3)2)3 + HN(CH3)2", "note": "Its own record has doubts.", "ωB97M-V": -28.9, "PW6B95-D3(BJ)": -21.7, "PBE0-D3(BJ)": -24.3, "r²SCAN-D4": -30.6}, {"member": "Mo((CH3)3CN)2(N(CH3)2)2 + (CH3)2NNH2 → Mo(CH3N(CH3)NH)((CH3)3CN)2(N(CH3)2) + HN(CH3)2", "ωB97M-V": 36.6, "PW6B95-D3(BJ)": 41.5, "PBE0-D3(BJ)": 32.3, "r²SCAN-D4": 30.7}, {"member": "Mo(N(CH3)2)4 + (CH3)2NNH2 → Mo(CH3N(CH3)NH)(N(CH3)2)3 + HN(CH3)2", "note": "Its own record has doubts.", "ωB97M-V": 57.5, "PW6B95-D3(BJ)": 61.2, "PBE0-D3(BJ)": 59.0, "r²SCAN-D4": 55.0}, {"member": "Nb((CH3)3CN)(N(CH3)2)3 + (CH3)2NNH2 → Nb(CH3N(CH3)NH)((CH3)3CN)(N(CH3)2)2 + HN(CH3)2", "ωB97M-V": 14.7, "PW6B95-D3(BJ)": 21.5, "PBE0-D3(BJ)": 14.5, "r²SCAN-D4": 9.6}, {"member": "SiH3N(CH3)2 + (CH3)2NNH2 → SiH3NHN(CH3)2 + HN(CH3)2", "ωB97M-V": 91.7, "PW6B95-D3(BJ)": 94.4, "PBE0-D3(BJ)": 79.8, "r²SCAN-D4": 77.4}, {"member": "Ta((CH3)3CN)(N(CH3)2)3 + (CH3)2NNH2 → Ta(CH3N(CH3)NH)((CH3)3CN)(N(CH3)2)2 + HN(CH3)2", "ωB97M-V": 11.7, "PW6B95-D3(BJ)": 17.4, "PBE0-D3(BJ)": 11.0, "r²SCAN-D4": 5.9}, {"member": "Ti(N(CH3)2)4 + (CH3)2NNH2 → Ti(CH3N(CH3)NH)(N(CH3)2)3 + HN(CH3)2", "ωB97M-V": 29.4, "PW6B95-D3(BJ)": 32.3, "PBE0-D3(BJ)": 29.5, "r²SCAN-D4": 21.6}], "agreement": {"margin": 4.0, "all methods": {"on_each_member's_sign": {"agree": 7, "disagree": 0}, "on_each_pair's_order": {"agree": 19, "disagree": 0, "too_close_to_tell": 2}}, "PW6B95-D3(BJ) against ωB97M-V": {"on_each_member's_sign": {"agree": 7, "disagree": 0}, "on_each_pair's_order": {"agree": 20, "disagree": 0, "too_close_to_tell": 1}, "mean_difference": 4.84, "mean_absolute_difference_as_percent_of_the_mean_size": 12.5, "mean_absolute_difference_in_changes_between_members_as_percent_of_their_mean_size": 4.9}, "PBE0-D3(BJ) against ωB97M-V": {"on_each_member's_sign": {"agree": 7, "disagree": 0}, "on_each_pair's_order": {"agree": 19, "disagree": 0, "too_close_to_tell": 2}, "mean_difference": -1.56, "mean_absolute_difference_as_percent_of_the_mean_size": 8.6, "mean_absolute_difference_in_changes_between_members_as_percent_of_their_mean_size": 13.0}, "r²SCAN-D4 against ωB97M-V": {"on_each_member's_sign": {"agree": 7, "disagree": 0}, "on_each_pair's_order": {"agree": 20, "disagree": 0, "too_close_to_tell": 1}, "mean_difference": -6.16, "mean_absolute_difference_as_percent_of_the_mean_size": 15.9, "mean_absolute_difference_in_changes_between_members_as_percent_of_their_mean_size": 10.4}}}]}